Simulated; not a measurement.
{"film": "amorphous In–Ga–Zn oxide (In:Ga:Zn = 3:1:2)", "defect": "one H in an oxygen vacancy", "series": "Single H atoms in oxygen vacancies in amorphous In–Ga–Zn oxide (In:Ga:Zn = 3:1:2), from site to site", "method": "Plane-wave PAW DFT in our DFT code, at the one k-point (¼, ¼, ¼) and at the film's own fixed lattice. r²SCAN found the structures, with the middle of a smooth cutoff at 330 eV in the searches and then at 540 eV. HSE06, DD-PBE0 and HISS are single points at those structures, at 510 eV. DD-PBE0 has 1/ε∞ = 0.26 of exact exchange, by the film's calculated ε∞, and HISS is a double range-separated hybrid. An even number of electrons was relaxed without spin, and then tested for a lower magnetic state in r²SCAN, but in the hybrids only at saddles with a narrow gap. \"HSE06, relaxed\" is no single point, but has each structure converged again in HSE06. At each charge DFT relaxed starting structures about the site, and for a full shell that stayed there a learned potential proposed more. The lowest form at the site was taken, which needn't be the lowest in the cell. Where hops were searched, it then settled, step by step, into any lower minimum that it reaches with its electrons kept, either over less than 0.2 eV or, if that minimum is no hop away, by a way no higher than its lowest hop. Values are for the settled form unless they say otherwise. Only forms with the H on metal were searched, and a hydroxyl beside trapped electrons may lie lower. Further electrons count as the defect's if a metal within 4.2 Å of the H has a good share of them, so their trap may be a new bond beside it. Some starts at −1 moved metals or an O by 1 to 3 Å to make room for one, and how fast such a form arises is unknown. The learned potential followed up only the first round of those starts, and only where that gave a new or lower form. A hop moves an O or H by over 1.5 Å to another site, or changes what an H is bonded to. It keeps any trapped electrons at every minimum and saddle on its way, and in r²SCAN has a barrier back of at least 0.15 eV. Its barrier is r²SCAN's highest saddle over the start, with no zero-point energy or correction for images. Where it has several, those within 0.1 eV of that one were tested too, and some lower ones, as where its prefactor is large. Its rate adds the waiting time over any of them that lengthens the wait by a quarter or more in some method. An untested one may still be the slowest. A rate is along that one way, and counts no time in any minimum but the start. A hop's end may fall further. A single hop may be undone, so these aren't the activation energies of diffusion. Climbing-image nudged elastic bands (NEBs) ran towards the likeliest neighbouring minima. A saddle was sought at each hump, and any that converged was relaxed down both sides, until saddles, or NEBs with no hump, joined the two ends, or a few rounds had run. The lowest hops found are given, with each sort of end in turn. Rates are from harmonic transition-state theory with quantum modes and no thermal expansion, times Skodje and Truhlar's tunnelling factor for a parabolic barrier. A prefactor is one saddle's rate divided by exp(−barrier/kT), so it includes the zero-point energy, which the barrier leaves out. Every method's rate has r²SCAN's prefactor, in which any other mode within 15 cm⁻¹ of zero counts as 15. The modes are the whole cell's, at the lower cutoff. Structures and charges are r²SCAN's. In, Ga and Zn count as bonded to O within 2.65, 2.35 and 2.5 Å, and to H within 2.45, 2.2 and 2.25. A bond to O is broken or made if it passes that by 0.15 Å on both sides. Coordinates are in Å from the O, the vacant site, the H or the middle of two H.", "film's_making": "The film is modelled by 7 cubic, periodic and stoichiometric cells of 168 atoms, with no surface and no hydrogen of their own. A learned potential cooled each from a melt, at 10 K/ps from 1,900 to 700 K, at no pressure. 1 more of this film's cells was dropped for beginning to crystallise. r²SCAN relaxed the cells to zero pressure, though a cube keeps a shear stress of about 1 GPa, and aged them: it put a vacancy (neutral, and +2) or a proton at each O, or a hydride beside each metal atom, relaxed, undid that and relaxed again, and kept any form that was over 0.04 eV lower with no O–O or metal–metal bond. A wider search can still find lower ones. A sputtered or ALD film isn't made so, and its structure may differ.", "known_errors": "At 34 sites r²SCAN's search was repeated with twice the effort and another seed. Of their 50 lowest barriers, 37 stayed within 0.05 eV. The rest moved by a median of 24%, and three several-fold, mostly as the defect began in another form. At the full cutoff and with opposite finite differences, 12 hops' r²SCAN prefactors moved by 0.08 of a decade (root mean square; 20%), but the harmonic approximation itself wasn't tested. Converged again in cells eight times as large, in r²SCAN at the lower cutoff, 61 barriers moved by 0.10 eV (root mean square; 12% of their mean), and most where the defect rearranges the film widely. Nine more had saddles whose filled level lay over r²SCAN's conduction edge or within 0.3 eV of it, and at least four of those ionised. Even with their electrons kept at the defect, the nine fell by 25% on average (17% in HSE06 at those structures), and two by over 75%. At the same structures, 31 r²SCAN barriers differed in VASP by 0.05 eV (root mean square; 6%). Against the RPA at the same structures, 36 barriers of defects with H were on average 12% lower in r²SCAN, and 7 to 8% in HSE06 and DD-PBE0, while HISS's scattered by 12%. For 24 of bare vacancies, the root mean square difference was 5% in HSE06 and DD-PBE0, 10% in r²SCAN and 14% in HISS.", "lab_check": "We found no measured barrier or rate that is known to be this defect's, so these values are unchecked. Models of films' anneals and transistors' drift that were built on like calculations have missed their tests against measurements.", "cell": {"atoms": "In36 Ga12 Zn24 O96", "side_Å": 12.86, "film's_density_g/cm³": 6.19}, "site": "cell 6, site 148 (InZn2), an O that was chosen at random, apart from its cell's others", "charges": [{"charge": "+1", "start": {"vacant_O_site_in_the_perfect_film": {"its_metals_(and_how_many_O_each_has)": "Zn at 1.93 Å (4 O), Zn at 1.94 Å (4 O), In at 2.05 Å (6 O)", "Bader_charge_e": -1.28, "electron's_potential_energy_over_the_mean_at_O_eV": 0.22}, "hydrogen_is": "H on metal", "hydrogen": [{"nearest_O_Å": 2.933, "its_metals": "Zn at 1.85 Å (3 O), Zn at 1.88 Å (3 O), In at 2.04 Å (5 O)", "Bader_charge_e": -0.48}]}, "search": "36 relaxations at neighbouring places, 22 NEBs and 27 saddles", "hops": [{"hop": "from H on metal to a hydroxyl", "saddles_on_the_way": 1, "H_moves_Å": [2.29], "film's_change": {"furthest_move": "Zn by 2.13 Å", "move_over_0.5_Å": "2 Zn and 1 Ga", "bonds_broken": "1 Zn–O", "bonds_made": "1 Ga–O and 3 Zn–O"}, "saddle": {"its_unstable_mode_moves_most": "H", "hydrogen": [{"nearest_O_Å": 1.465, "its_metals": "Zn at 1.84 Å (4 O), In at 2.07 Å (5 O)", "Bader_charge_e": -0.07}], "atoms_within_3.5_Å_of_the_moving_H_xyz": "H 0.00 0.00 0.00; O -1.44 0.27 -0.07; Zn -0.08 0.57 1.75; In 1.89 -0.86 0.06; Zn -0.95 0.57 -2.03; O -1.26 -0.88 2.40; Zn -0.22 -2.54 1.60; O 1.06 -2.62 -1.11; Zn -2.13 2.25 0.34; O -0.64 2.42 1.89; In -2.75 -1.22 0.98; O -1.19 2.41 -1.69; O 1.52 -1.99 1.97; O -1.43 -1.09 -2.74; O -1.52 -2.98 0.29", "imaginary_wavenumber_cm⁻¹": 1220}, "end": {"hydrogen_is": "a hydroxyl", "hydrogen": [{"nearest_O_Å": 0.975, "next_O_Å": 2.06, "between_those_O_Å": 2.94, "nearest_O's_metals": "Zn at 2.06 Å (6 O), In at 2.15 Å (6 O), Zn at 2.27 Å (5 O)", "Bader_charge_e": 0.58}], "trapped_electrons": {"of_the_highest_filled_level": "In with 5 O has 24% (and gains 0.77 e), Zn with 3 O has 19% (and gains 0.35 e)", "closest_of_those_metals": "In–Zn at 2.67 Å, against 3.19 in the perfect film"}}, "end_over_the_start_eV": {"r²SCAN": -0.35, "HSE06": -0.28, "DD-PBE0": -0.27, "HISS": 0.05, "HSE06, relaxed": -0.31}, "barrier_eV": {"r²SCAN": 1.35, "HSE06": 1.43, "DD-PBE0": 1.46, "HISS": 1.76, "HSE06, relaxed": 1.34}, "barrier's_range_across_methods": {"eV": 0.41, "percent_of_their_mean": 28}, "zero-point_change_eV": -0.1, "rates": {"100 °C": {"prefactor_THz": 31000.0, "log10_of_the_rate_per_second": {"r²SCAN": -1.7, "HSE06": -2.9, "DD-PBE0": -3.2, "HISS": -7.3, "HSE06, relaxed": -1.7}, "range_in_decades": 5.6, "H's_rate_over_D's": 3.0}, "250 °C": {"prefactor_THz": 12000.0, "log10_of_the_rate_per_second": {"r²SCAN": 3.1, "HSE06": 2.2, "DD-PBE0": 2.0, "HISS": -0.9, "HSE06, relaxed": 3.1}, "range_in_decades": 4.0, "H's_rate_over_D's": 1.9}, "400 °C": {"prefactor_THz": 8200.0, "log10_of_the_rate_per_second": {"r²SCAN": 5.8, "HSE06": 5.2, "DD-PBE0": 5.0, "HISS": 2.8, "HSE06, relaxed": 5.9}, "range_in_decades": 3.1, "H's_rate_over_D's": 1.7}}, "notes": ["Its prefactor is unusually large, as the modes are much softer at the saddle. The harmonic rate may be too high."]}, {"hop": "from H on metal to a hydroxyl", "saddles_on_the_way": 1, "H_moves_Å": [2.11], "film's_change": {"furthest_move": "O by 0.37 Å"}, "saddle": {"its_unstable_mode_moves_most": "H", "hydrogen": [{"nearest_O_Å": 1.463, "its_metals": "Zn at 1.87 Å (3 O), In at 2.20 Å (5 O)", "Bader_charge_e": -0.04}], "atoms_within_3.5_Å_of_the_moving_H_xyz": "H 0.00 0.00 0.00; O 0.79 1.13 0.48; Zn -1.48 -0.60 0.97; In 0.51 -2.04 -0.64; O 2.36 -0.64 -0.45; Ga 2.11 1.13 -0.93; O -0.16 -0.64 2.59; In 1.87 -0.12 1.96; O -2.21 1.21 1.17; In -0.55 2.66 1.15; O 1.22 1.15 -2.53; O 0.09 -3.12 1.24; In -0.73 1.91 -2.75; Zn -2.66 -0.74 -2.07", "imaginary_wavenumber_cm⁻¹": 1262}, "end": {"hydrogen_is": "a hydroxyl", "hydrogen": [{"nearest_O_Å": 0.98, "next_O_Å": 2.42, "between_those_O_Å": 2.53, "nearest_O's_metals": "Ga at 2.00 Å (4 O), In at 2.17 Å (6 O), In at 2.35 Å (6 O)", "Bader_charge_e": 0.53}], "trapped_electrons": {"of_the_highest_filled_level": "In with 5 O has 12% (and gains 0.61 e), Zn with 3 O has 10% (and gains 0.28 e), Zn with 3 O has 9% (and gains 0.33 e)", "closest_of_those_metals": "Zn–Zn at 2.67 Å, against 3.02 in the perfect film"}}, "end_over_the_start_eV": {"r²SCAN": 0.43, "HSE06": 0.38, "DD-PBE0": 0.39, "HISS": 0.56, "HSE06, relaxed": 0.37}, "barrier_eV": {"r²SCAN": 1.39, "HSE06": 1.46, "DD-PBE0": 1.48, "HISS": 1.71, "HSE06, relaxed": 1.46}, "barrier's_range_across_methods": {"eV": 0.32, "percent_of_their_mean": 21}, "zero-point_change_eV": -0.05, "rates": {"100 °C": {"prefactor_THz": 430.0, "log10_of_the_rate_per_second": {"r²SCAN": -4.1, "HSE06": -5.1, "DD-PBE0": -5.4, "HISS": -8.5, "HSE06, relaxed": -5.0}, "range_in_decades": 4.3, "H's_rate_over_D's": 3.1}, "250 °C": {"prefactor_THz": 180.0, "log10_of_the_rate_per_second": {"r²SCAN": 0.9, "HSE06": 0.2, "DD-PBE0": 0.0, "HISS": -2.2, "HSE06, relaxed": 0.2}, "range_in_decades": 3.1, "H's_rate_over_D's": 1.9}, "400 °C": {"prefactor_THz": 130.0, "log10_of_the_rate_per_second": {"r²SCAN": 3.7, "HSE06": 3.2, "DD-PBE0": 3.0, "HISS": 1.3, "HSE06, relaxed": 3.2}, "range_in_decades": 2.4, "H's_rate_over_D's": 1.7}}}, {"hop": "from H on metal to a hydroxyl", "saddles_on_the_way": 1, "H_moves_Å": [1.88], "film's_change": {"furthest_move": "O by 1.61 Å", "move_over_0.5_Å": "3 O", "bonds_broken": "2 In–O and 1 Ga–O", "bonds_made": "2 In–O and 1 Ga–O"}, "saddle": {"its_unstable_mode_moves_most": "H", "hydrogen": [{"nearest_O_Å": 1.51, "its_metals": "Zn at 1.89 Å (3 O), In at 2.21 Å (5 O)", "Bader_charge_e": -0.09}], "atoms_within_3.5_Å_of_the_moving_H_xyz": "H 0.00 0.00 0.00; O 0.35 1.46 -0.18; Zn -1.03 -0.62 1.46; In 0.95 -1.99 -0.13; Ga 2.34 1.27 -0.34; O 2.66 -0.55 0.21; O -1.73 1.19 1.75; Zn -2.16 -0.73 -1.60; In -0.15 1.83 -2.22; O -2.09 1.15 -1.83; In 0.11 2.46 1.79; O 0.35 -0.60 3.06; O 1.95 1.21 -2.22; O 2.15 1.74 1.62", "imaginary_wavenumber_cm⁻¹": 1220}, "end": {"hydrogen_is": "a hydroxyl", "hydrogen": [{"nearest_O_Å": 0.976, "next_O_Å": 2.39, "between_those_O_Å": 2.84, "nearest_O's_metals": "Ga at 2.16 Å (5 O), In at 2.20 Å (6 O), In at 2.25 Å (6 O)", "Bader_charge_e": 0.53}], "trapped_electrons": {"of_the_highest_filled_level": "In with 5 O has 13% (and gains 0.56 e), Zn with 3 O has 11% (and gains 0.30 e), Zn with 3 O has 10% (and gains 0.35 e)", "closest_of_those_metals": "Zn–Zn at 2.73 Å, against 3.02 in the perfect film"}}, "end_over_the_start_eV": {"r²SCAN": 0.37, "HSE06": 0.37, "DD-PBE0": 0.39, "HISS": 0.63, "HSE06, relaxed": 0.37}, "barrier_eV": {"r²SCAN": 1.45, "HSE06": 1.6, "DD-PBE0": 1.62, "HISS": 1.95, "HSE06, relaxed": 1.6}, "barrier's_range_across_methods": {"eV": 0.5, "percent_of_their_mean": 30}, "zero-point_change_eV": -0.08, "rates": {"100 °C": {"prefactor_THz": 260.0, "log10_of_the_rate_per_second": {"r²SCAN": -5.2, "HSE06": -7.2, "DD-PBE0": -7.5, "HISS": -11.9, "HSE06, relaxed": -7.2}, "range_in_decades": 6.7, "H's_rate_over_D's": 3.1}, "250 °C": {"prefactor_THz": 94.0, "log10_of_the_rate_per_second": {"r²SCAN": 0.0, "HSE06": -1.4, "DD-PBE0": -1.7, "HISS": -4.8, "HSE06, relaxed": -1.4}, "range_in_decades": 4.8, "H's_rate_over_D's": 1.9}, "400 °C": {"prefactor_THz": 65.0, "log10_of_the_rate_per_second": {"r²SCAN": 2.9, "HSE06": 1.9, "DD-PBE0": 1.7, "HISS": -0.8, "HSE06, relaxed": 1.9}, "range_in_decades": 3.7, "H's_rate_over_D's": 1.7}}}]}], "note_on_the_runs": "A run of rough relaxations has up to four, with the time of all and the steps of the longest.", "run_times": ["rough r²SCAN relaxations of a search, in our DFT code, 9 runs (168 atoms): 323 to 499 s each on 8 vCPUs (AMD EPYC).", "rough r²SCAN bands, with their saddles and descents, in our DFT code, 22 runs (168 atoms): 223 to 2,897 s each on 8 vCPUs (AMD EPYC, Intel Xeon).", "r²SCAN saddle search and single point, in our DFT code, 3 runs (168 atoms): 261 to 292 s each on 8 vCPUs (AMD EPYC, Intel Xeon).", "single points in HSE06, DD-PBE0, HISS, with the search for lower states, in our DFT code, 6 runs (168 atoms): 42 to 58 s each on one H200.", "HSE06 saddle search and single point, in our DFT code, 3 runs (168 atoms): 33 to 41 s each on one H200.", "r²SCAN relaxation and single point, in our DFT code, 3 runs (168 atoms): 185 to 283 s each on 8 vCPUs (AMD EPYC).", "HSE06 relaxation and single point, in our DFT code, 3 runs (168 atoms): 21 to 29 s each on one H200.", "the whole cell's rough r²SCAN force constants, by finite differences, in our DFT code, 4 runs (168 atoms): 166 to 240 s each on one H200."]}